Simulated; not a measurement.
{"subject": "Diffusion of Ag along the Σ9 (221)[1-10] symmetric tilt boundary of Cu (fcc)", "series": ["Solutes and the host's own atoms diffusing along the Σ9 (221)[1-10] symmetric tilt boundary of Cu (fcc), in which the moving element changes", "Diffusion of Ag along grain boundaries of Cu (fcc), in which the boundary changes", "Diffusion of Ag along the Σ9 (221)[1-10] symmetric tilt boundary of metals, in which the host changes"], "method": "Plane-wave PAW r²SCAN, at a cutoff of 450 eV, with no spin–orbit coupling, zero-point energy, tunnelling or entropy. The periodic cell has 160 sites and one defect, 9.1 Å from its images. Its size is fixed, as are the atoms at its second boundary, 12.2 Å away. The perfect crystal's cell has 108 sites, and meshes that are about as dense. A learned potential proposed the defect's forms and the hops between them, some of several atoms at once, within about 4.5 Å of the boundary. An optimiser of ours then relaxed on r²SCAN's forces the forms that might be lowest, and the forms and saddles of the lowest routes, aiming at 0.03 eV/Å, on 5 k-points and with a Gaussian smearing of 0.25 eV. Those runs had no spin. It passed by those of the host's hops that the potential, corrected by the case's DFT results, put about 0.3 eV or more under their route's top. Each relaxed hop was traced from end to end, in steps that move no atom by more than about 1 Å, so a short one may have no points but its ends and its top. No frequencies were calculated. Each energy is a single point on 31 k-points, with a search for lower electronic states, extrapolated from a smearing of 0.15 eV. There the program solves a few k-points and interpolates to the rest, and the search's trials take a coarser mesh. The other methods are such single points on r²SCAN's deciding structures, on 31 k-points, scaled to their own volume of Cu: PBEsol (360 eV, lengths × 0.9964) and RPBE (360 eV, lengths × 1.0269). Lengths, charges and moments are r²SCAN's. A route is a chain of hops that carries Ag on without end, at least partly along the named direction, and its migration barrier is its highest point over that defect's lowest form. A guest and its vacancy or extra atom travel together, within about half the cell's width, so routes on which they part are left out. Each activation energy counts from the lowest state in its own cell, so where the boundary binds the mover it can have a higher one than the crystal and still carry more. An activation energy adds the cost of forming that defect from the lowest state of Ag in the same cell, with the host's atoms taken from or given to the perfect crystal.", "known_errors": "In random cases without a gap, a second search, twice as hard and on another potential, changed the easiest direction's value by 0.03 eV on average (2% of the mean value), and by over 0.1 eV in 4 of 32, and the other direction's by 0.02 eV on average (1% of the mean value), and by over 0.1 eV in 3 of 32. In tests, mostly of metals' grain boundaries, a new search in a cell of about twice the area changed the easiest direction's value by 0.15 eV on average (8% of the mean value), and by over 0.1 eV in 7 of 12, and the other direction's by 0.13 eV on average (6% of the mean value), and by over 0.1 eV in 3 of 11. One ordered boundary or interface at 0 K isn't a real one, which is more disordered and has many routes.", "lab_check": "This sort missed its lab check, of activation energies in metals. Differences between guests in one metal were off by 0.41 eV, or 148% of their measured size. Differences between metals' self-diffusion were off by 0.50 eV, or 54% of their measured size. Most guests' measurements are of the triple product, which includes segregation, and were compared with the route's top over the guest in the perfect crystal. The median of three of our higher-energy boundaries stood for a polycrystal. Each was taken in its easiest direction, though a real polycrystal needs the harder ones too.", "clean_boundary": {"method": "r²SCAN", "crystal": "fcc", "sigma": 9, "disorientation_deg": 38.94, "energy_J_m2": 0.876, "excess_volume_A": 0.25, "work_of_separation_J_m2": 2.66, "roomiest_hole_radius_A": 1.96, "roomiest_hole_radius_in_the_bulk_A": 1.79, "repeat_in_coincidence_cells": 1, "found_by": "A search of 1,177 trials on interatomic potentials, ranked by the learned PET-MAD, varied the grains' slide, the boundary's number of atoms and its repeat, at the crystal's composition. r²SCAN relaxed the lowest candidates, and this is the lowest of those that ended soundly, or the simplest that ties with it."}, "doubts": ["Some of these results are doubtful; see the notes after them."], "in_the_perfect_crystal": [{"defect": "Ag on a site", "searched": {"PET-MAD": {"starts": 5, "forms": 1}, "r²SCAN": {"forms": 1}}, "forms": [{"form": "A", "Ag": {"neighbours_A": {"Cu": [2.59, 2.59, 2.59, 2.59, 2.59, 2.59, 2.59, 2.59, 2.59, 2.59, 2.59, 2.59]}, "next_atom_beyond_those_A": 3.57, "Voronoi_volume_A3": 12.3, "from_the_nearest_Cu_site_A": 0.0, "Bader_charge_e": -0.17}, "over_the_lowest_form_eV": {"r²SCAN": 0.0}}], "lowest_form_over_the_lowest_state_of_Ag_here_eV": {"r²SCAN": 0.0, "PBEsol": 0.0, "RPBE": 0.0}}, {"defect": "Ag in place of Cu, with one Cu vacancy", "searched": {"PET-MAD": {"starts": 20, "forms": 6, "paths": 13}, "r²SCAN": {"forms": 2, "paths": 2, "further_tops_looked_at": 1}}, "forms": [{"form": "A", "Ag": {"neighbours_A": {"Cu": [2.55, 2.55, 2.55, 2.55, 2.59, 2.59, 2.63, 2.64, 2.64, 2.64, 2.69]}, "next_atom_beyond_those_A": 3.43, "Voronoi_volume_A3": 13.5, "from_the_nearest_Cu_site_A": 0.14, "Bader_charge_e": -0.15}, "emptiest_Cu_site_before_it_was_emptied": {"neighbours_A": {"Cu": [2.53, 2.53, 2.53, 2.53, 2.53, 2.53, 2.53, 2.53, 2.53, 2.53, 2.53, 2.53]}, "next_atom_beyond_those_A": 3.58, "Voronoi_volume_A3": 11.4}, "nearest_atom_to_that_site_now_A": 2.38, "Ag_to_that_A": 2.38, "over_the_lowest_form_eV": {"r²SCAN": 0.0}}, {"form": "B", "Ag": {"neighbours_A": {"Cu": [2.58, 2.59, 2.59, 2.59, 2.59, 2.59, 2.6, 2.6, 2.6, 2.6, 2.6, 2.6]}, "next_atom_beyond_those_A": 3.56, "Voronoi_volume_A3": 12.3, "from_the_nearest_Cu_site_A": 0.02, "Bader_charge_e": -0.17}, "emptiest_Cu_site_before_it_was_emptied": {"neighbours_A": {"Cu": [2.53, 2.53, 2.53, 2.53, 2.53, 2.53, 2.53, 2.53, 2.53, 2.53, 2.53, 2.53]}, "next_atom_beyond_those_A": 3.58, "Voronoi_volume_A3": 11.4}, "nearest_atom_to_that_site_now_A": 2.45, "Ag_to_that_A": 4.36, "over_the_lowest_form_eV": {"r²SCAN": 0.15}}], "lowest_form_over_the_lowest_state_of_Ag_here_eV": {"r²SCAN": 1.0, "PBEsol": 1.11, "RPBE": 0.87}, "main_hops": [{"hop": 1, "between_forms": ["A", "A"], "atoms_that_move_A": [["Ag", 2.24]], "Ag_at_the_top": {"neighbours_A": {"Cu": [2.44, 2.44, 2.44, 2.44, 2.77, 2.77, 2.77, 2.77]}, "next_atom_beyond_those_A": 3.3, "Voronoi_volume_A3": 15.3, "Bader_charge_e": -0.05}, "top_over_its_two_ends_eV": {"r²SCAN": [0.63, 0.63]}, "top_over_the_lowest_form_eV": {"r²SCAN": 0.63}}, {"hop": 2, "between_forms": ["A", "B"], "atoms_that_move_A": [["Cu", 2.43]], "Cu_at_the_top": {"neighbours_A": {"Cu": [2.34, 2.34, 2.34, 2.34]}, "next_atom_beyond_those_A": 2.72, "Voronoi_volume_A3": 14.4, "Bader_charge_e": 0.08}, "top_over_its_two_ends_eV": {"r²SCAN": [0.8, 0.65]}, "top_over_the_lowest_form_eV": {"r²SCAN": 0.8}}], "lowest_route_in_any_direction": {"hops_in_a_repeat": 7, "repeat_A": 2.53, "highest_hop": 2, "migration_barrier_eV": {"r²SCAN": 0.8, "PBEsol": 0.81, "RPBE": 0.69}}}, {"defect": "Ag as an interstitial, or on a site beside an interstitial Cu atom", "not_calculated": "The learned potential put this defect's forms, and any routes that it found, over 1 eV above another's."}], "at_the_boundary": [{"defect": "Ag on a site", "searched": {"PET-MAD": {"starts": 23, "forms": 7}, "r²SCAN": {"forms": 3}}, "forms": [{"form": "A", "Ag": {"height_A": 0.8, "neighbours_A": {"Cu": [2.44, 2.54, 2.54, 2.6, 2.61, 2.68, 2.68, 2.7, 2.71, 2.73, 2.84]}, "next_atom_beyond_those_A": 3.28, "Voronoi_volume_A3": 13.7, "from_the_nearest_Cu_site_A": 0.25, "Bader_charge_e": -0.09}, "over_the_lowest_form_eV": {"r²SCAN": 0.0}}, {"form": "B", "Ag": {"height_A": 1.47, "neighbours_A": {"Cu": [2.55, 2.55, 2.55, 2.56, 2.59, 2.59, 2.67, 2.68, 2.68, 2.69, 2.7, 2.92]}, "next_atom_beyond_those_A": 3.32, "Voronoi_volume_A3": 13.3, "from_the_nearest_Cu_site_A": 0.16, "Bader_charge_e": -0.15}, "over_the_lowest_form_eV": {"r²SCAN": 0.03}}], "lowest_form_over_the_lowest_state_of_Ag_here_eV": {"r²SCAN": 0.0, "PBEsol": 0.0, "RPBE": 0.0}}, {"defect": "Ag in place of Cu, with one Cu vacancy", "searched": {"PET-MAD": {"starts": 178, "forms": 138, "paths": 134}, "r²SCAN": {"forms": 8, "paths": 10, "further_tops_looked_at": 4}}, "forms": [{"form": "A", "Ag": {"height_A": 0.17, "neighbours_A": {"Cu": [2.63, 2.63, 2.7, 2.7, 2.72, 2.72, 2.73, 2.73, 2.79, 2.9, 2.91, 3.13]}, "next_atom_beyond_those_A": 3.35, "Voronoi_volume_A3": 15.6, "from_the_nearest_Cu_site_A": 0.98, "Bader_charge_e": -0.03}, "emptiest_Cu_site_before_it_was_emptied": {"height_A": 0.54, "neighbours_A": {"Cu": [2.36, 2.45, 2.46, 2.46, 2.47, 2.47, 2.49, 2.49, 2.53, 2.53]}, "next_atom_beyond_those_A": 3.46, "Voronoi_volume_A3": 11.7}, "nearest_atom_to_that_site_now_A": 1.49, "Ag_to_that_A": 1.49, "over_the_lowest_form_eV": {"r²SCAN": 0.0}}, {"form": "B", "Ag": {"height_A": 0.65, "neighbours_A": {"Cu": [2.5, 2.53, 2.53, 2.62, 2.66, 2.72, 2.76, 2.79, 2.89, 2.95, 3.05]}, "next_atom_beyond_those_A": 3.24, "Voronoi_volume_A3": 14.8, "from_the_nearest_Cu_site_A": 0.51, "Bader_charge_e": -0.05}, "emptiest_Cu_site_before_it_was_emptied": {"height_A": 0.54, "neighbours_A": {"Cu": [2.36, 2.45, 2.46, 2.46, 2.47, 2.47, 2.49, 2.49, 2.53, 2.53]}, "next_atom_beyond_those_A": 3.46, "Voronoi_volume_A3": 11.7}, "nearest_atom_to_that_site_now_A": 1.53, "Ag_to_that_A": 2.09, "host_atoms_well_off_their_sites": 1, "over_the_lowest_form_eV": {"r²SCAN": 0.31}}, {"form": "C", "Ag": {"height_A": 0.84, "neighbours_A": {"Cu": [2.43, 2.5, 2.58, 2.61, 2.64, 2.7, 2.78, 2.81, 2.81, 2.92, 2.96]}, "next_atom_beyond_those_A": 3.2, "Voronoi_volume_A3": 15.0, "from_the_nearest_Cu_site_A": 0.36, "Bader_charge_e": -0.06}, "emptiest_Cu_site_before_it_was_emptied": {"height_A": 1.05, "neighbours_A": {"Cu": [2.36, 2.46, 2.46, 2.5, 2.53, 2.53, 2.53, 2.53, 2.56, 2.56]}, "next_atom_beyond_those_A": 3.07, "Voronoi_volume_A3": 12.4}, "nearest_atom_to_that_site_now_A": 2.1, "Ag_to_that_A": 2.25, "over_the_lowest_form_eV": {"r²SCAN": 0.57}}, {"form": "D", "Ag": {"height_A": 0.52, "neighbours_A": {"Cu": [2.45, 2.5, 2.52, 2.52, 2.55, 2.59, 2.6, 2.61, 2.69, 2.88]}, "next_atom_beyond_those_A": 3.38, "Voronoi_volume_A3": 13.5, "from_the_nearest_Cu_site_A": 0.12, "Bader_charge_e": -0.2}, "emptiest_Cu_site_before_it_was_emptied": {"height_A": 0.54, "neighbours_A": {"Cu": [2.36, 2.45, 2.46, 2.46, 2.47, 2.47, 2.49, 2.49, 2.53, 2.53]}, "next_atom_beyond_those_A": 3.46, "Voronoi_volume_A3": 11.7}, "nearest_atom_to_that_site_now_A": 1.57, "Ag_to_that_A": 2.41, "host_atoms_well_off_their_sites": 1, "over_the_lowest_form_eV": {"r²SCAN": 0.74}}, {"form": "E", "Ag": {"height_A": 0.49, "neighbours_A": {"Cu": [2.5, 2.53, 2.54, 2.55, 2.56, 2.56, 2.58, 2.59, 2.61, 2.62]}, "next_atom_beyond_those_A": 3.38, "Voronoi_volume_A3": 13.2, "from_the_nearest_Cu_site_A": 0.09, "Bader_charge_e": -0.19}, "emptiest_Cu_site_before_it_was_emptied": {"height_A": 0.54, "neighbours_A": {"Cu": [2.36, 2.45, 2.46, 2.46, 2.47, 2.47, 2.49, 2.49, 2.53, 2.53]}, "next_atom_beyond_those_A": 3.46, "Voronoi_volume_A3": 11.7}, "nearest_atom_to_that_site_now_A": 1.46, "Ag_to_that_A": 4.19, "host_atoms_well_off_their_sites": 1, "over_the_lowest_form_eV": {"r²SCAN": 0.75}}, {"form": "F", "Ag": {"height_A": 0.52, "neighbours_A": {"Cu": [2.43, 2.54, 2.54, 2.54, 2.55, 2.58, 2.58, 2.59, 2.59, 2.61]}, "next_atom_beyond_those_A": 3.4, "Voronoi_volume_A3": 13.0, "from_the_nearest_Cu_site_A": 0.09, "Bader_charge_e": -0.22}, "emptiest_Cu_site_before_it_was_emptied": {"height_A": 1.05, "neighbours_A": {"Cu": [2.36, 2.46, 2.46, 2.5, 2.53, 2.53, 2.53, 2.53, 2.56, 2.56]}, "next_atom_beyond_those_A": 3.07, "Voronoi_volume_A3": 12.4}, "nearest_atom_to_that_site_now_A": 2.05, "Ag_to_that_A": 3.44, "over_the_lowest_form_eV": {"r²SCAN": 0.92}}], "lowest_form_over_the_lowest_state_of_Ag_here_eV": {"r²SCAN": 0.1, "PBEsol": 0.13, "RPBE": 0.07}, "main_hops": [{"hop": 1, "between_forms": ["C", "one that isn't listed"], "atoms_that_move_A": [["Cu", 2.1], ["Cu", 1.06]], "Cu_at_the_top": {"height_A": 0.53, "neighbours_A": {"Cu": [2.37, 2.4, 2.44, 2.44, 2.44, 2.54, 2.68, 2.78, 2.88]}, "next_atom_beyond_those_A": 3.15, "Voronoi_volume_A3": 13.8, "Bader_charge_e": 0.03}, "top_over_the_lowest_form_eV": {"r²SCAN": 0.66}}, {"hop": 2, "between_forms": ["one that isn't listed", "B"], "atoms_that_move_A": [["Cu", 2.21], ["Cu", 1.44], ["Cu", 0.89]], "Cu_at_the_top": {"height_A": 0.42, "neighbours_A": {"Cu": [2.35, 2.39, 2.43, 2.48, 2.48, 2.58, 2.71, 2.91]}, "next_atom_beyond_those_A": 3.04, "Voronoi_volume_A3": 13.6, "Bader_charge_e": 0.06}, "top_over_the_lowest_form_eV": {"r²SCAN": 0.67}}, {"hop": 3, "between_forms": ["C", "C"], "atoms_that_move_A": [["Ag", 1.95]], "Ag_at_the_top": {"height_A": 0.63, "neighbours_A": {"Cu": [2.46, 2.53, 2.53, 2.54, 2.62, 2.86, 2.96, 2.97, 3.01, 3.02, 3.09, 3.09]}, "next_atom_beyond_those_A": 3.53, "Voronoi_volume_A3": 15.9, "Bader_charge_e": -0.03}, "top_over_its_two_ends_eV": {"r²SCAN": [0.12, 0.12]}, "top_over_the_lowest_form_eV": {"r²SCAN": 0.69}}, {"hop": 4, "between_forms": ["A", "B"], "atoms_that_move_A": [["Cu", 2.37], ["Cu", 2.14], ["Cu", 1.61], ["Ag", 0.86]], "Ag_at_the_top": {"height_A": 0.38, "neighbours_A": {"Cu": [2.61, 2.62, 2.63, 2.63, 2.69, 2.7, 2.7, 2.85, 2.87, 2.87, 2.98, 3.05, 3.11, 3.16, 3.16]}, "next_atom_beyond_those_A": 3.37, "Voronoi_volume_A3": 14.7, "Bader_charge_e": -0.04}, "top_over_its_two_ends_eV": {"r²SCAN": [0.72, 0.4]}, "top_over_the_lowest_form_eV": {"r²SCAN": 0.72}}, {"hop": 5, "between_forms": ["D", "B"], "atoms_that_move_A": [["Cu", 2.72], ["Ag", 2.06], ["Cu", 1.12], ["Cu", 1.02]], "Ag_at_the_top": {"height_A": 0.55, "neighbours_A": {"Cu": [2.45, 2.49, 2.52, 2.52, 2.53, 2.55, 2.58, 2.64, 2.66, 2.79]}, "next_atom_beyond_those_A": 3.31, "Voronoi_volume_A3": 13.1, "Bader_charge_e": -0.22}, "top_over_its_two_ends_eV": {"r²SCAN": [0.19, 0.61]}, "top_over_the_lowest_form_eV": {"r²SCAN": 0.93}}, {"hop": 6, "between_forms": ["E", "F"], "atoms_that_move_A": [["Cu", 2.22], ["Cu", 0.94]], "Cu_at_the_top": {"height_A": 0.4, "neighbours_A": {"Cu": [2.35, 2.41, 2.42, 2.48, 2.56, 2.56, 2.73, 2.92, 2.95]}, "next_atom_beyond_those_A": 3.0, "Voronoi_volume_A3": 13.9, "Bader_charge_e": 0.05}, "top_over_its_two_ends_eV": {"r²SCAN": [0.32, 0.15]}, "top_over_the_lowest_form_eV": {"r²SCAN": 1.07}}], "lowest_route_along_[1-10]": {"hops_in_a_repeat": 9, "repeat_A": {"[1-10]": 2.53, "[11-4]": 0.0}, "highest_hop": 4, "migration_barrier_eV": {"r²SCAN": 0.72, "PBEsol": 0.77, "RPBE": 0.62}}, "lowest_route_along_[11-4]": {"hops_in_a_repeat": 18, "repeat_A": {"[1-10]": 2.53, "[11-4]": 7.59}, "highest_hop": 6, "migration_barrier_eV": {"r²SCAN": 1.07, "PBEsol": 1.07, "RPBE": 0.91}}}, {"defect": "Ag as an interstitial, or on a site beside an interstitial Cu atom", "searched": {"PET-MAD": {"starts": 155, "forms": 39, "paths": 328}, "r²SCAN": {"forms": 13, "paths": 8, "further_tops_looked_at": 4}}, "forms": [{"form": "A", "Ag": {"height_A": 0.65, "neighbours_A": {"Cu": [2.47, 2.53, 2.56, 2.6, 2.62, 2.64, 2.69, 2.74, 2.78, 2.86, 2.95, 3.12]}, "next_atom_beyond_those_A": 3.22, "Voronoi_volume_A3": 14.0, "from_the_nearest_Cu_site_A": 0.4, "Bader_charge_e": -0.07}, "Cu_atom_farthest_off_a_site": {"height_A": 0.41, "neighbours_A": {"Cu": [2.24, 2.27, 2.28, 2.3, 2.33, 2.35, 2.44, 2.46, 2.63, 2.83]}, "next_atom_beyond_those_A": 3.26, "Voronoi_volume_A3": 10.4, "from_the_nearest_Cu_site_A": 1.72}, "Ag_to_that_A": 4.18, "host_atoms_well_off_their_sites": 1, "over_the_lowest_form_eV": {"r²SCAN": 0.0}}, {"form": "B", "Ag": {"height_A": 0.49, "neighbours_A": {"Cu": [2.53, 2.59, 2.59, 2.6, 2.61, 2.61, 2.63, 2.63, 2.63, 2.65, 2.85]}, "next_atom_beyond_those_A": 3.45, "Voronoi_volume_A3": 13.7, "from_the_nearest_Cu_site_A": 0.16, "Bader_charge_e": -0.13}, "Cu_atom_farthest_off_a_site": {"height_A": 0.41, "neighbours_A": {"Cu": [2.26, 2.26, 2.32, 2.33, 2.33, 2.36, 2.41, 2.48]}, "next_atom_beyond_those_A": 2.85, "Voronoi_volume_A3": 10.8, "from_the_nearest_Cu_site_A": 1.79}, "Ag_to_that_A": 2.85, "host_atoms_well_off_their_sites": 1, "over_the_lowest_form_eV": {"r²SCAN": 0.05}}, {"form": "C", "Ag": {"height_A": 0.58, "neighbours_A": {"Cu": [2.42, 2.44, 2.47, 2.48, 2.6, 2.61, 2.64, 2.72, 2.74, 2.91, 2.91]}, "next_atom_beyond_those_A": 3.12, "Voronoi_volume_A3": 13.4, "from_the_nearest_Cu_site_A": 0.3, "Bader_charge_e": -0.13}, "Cu_atom_farthest_off_a_site": {"height_A": 0.48, "neighbours_A": {"Cu": [2.21, 2.28, 2.28, 2.36, 2.36, 2.38, 2.38], "Ag": [2.44]}, "next_atom_beyond_those_A": 3.1, "Voronoi_volume_A3": 10.9, "from_the_nearest_Cu_site_A": 1.83}, "Ag_to_that_A": 2.44, "host_atoms_well_off_their_sites": 1, "over_the_lowest_form_eV": {"r²SCAN": 0.28}}, {"form": "D", "Ag": {"height_A": 1.03, "neighbours_A": {"Cu": [2.48, 2.5, 2.55, 2.57, 2.57, 2.61, 2.61, 2.65, 2.66, 2.75, 2.84]}, "next_atom_beyond_those_A": 3.14, "Voronoi_volume_A3": 13.3, "from_the_nearest_Cu_site_A": 0.15, "Bader_charge_e": -0.11}, "Cu_atom_farthest_off_a_site": {"height_A": 0.51, "neighbours_A": {"Cu": [2.22, 2.24, 2.25, 2.34, 2.37, 2.46, 2.63, 2.63, 2.72], "Ag": [2.5]}, "next_atom_beyond_those_A": 3.38, "Voronoi_volume_A3": 10.8, "from_the_nearest_Cu_site_A": 1.74}, "Ag_to_that_A": 2.5, "host_atoms_well_off_their_sites": 1, "over_the_lowest_form_eV": {"r²SCAN": 0.28}}, {"form": "E", "Ag": {"height_A": 0.21, "neighbours_A": {"Cu": [2.68, 2.68, 2.69, 2.7, 2.71, 2.71, 2.71, 2.72, 2.77, 2.78, 2.85, 2.85]}, "next_atom_beyond_those_A": 3.29, "Voronoi_volume_A3": 14.9, "from_the_nearest_Cu_site_A": 0.92, "Bader_charge_e": -0.03}, "Cu_atom_farthest_off_a_site": {"height_A": 0.46, "neighbours_A": {"Cu": [2.22, 2.22, 2.31, 2.33, 2.36, 2.41, 2.41, 2.48]}, "next_atom_beyond_those_A": 2.8, "Voronoi_volume_A3": 10.7, "from_the_nearest_Cu_site_A": 1.79}, "Ag_to_that_A": 3.58, "host_atoms_well_off_their_sites": 2, "over_the_lowest_form_eV": {"r²SCAN": 0.35}}, {"form": "F", "Ag": {"height_A": 1.3, "neighbours_A": {"Cu": [2.49, 2.51, 2.51, 2.52, 2.56, 2.56, 2.65, 2.67, 2.67, 2.91, 2.92]}, "next_atom_beyond_those_A": 3.39, "Voronoi_volume_A3": 13.5, "from_the_nearest_Cu_site_A": 1.42, "Bader_charge_e": -0.14}, "host_atoms_well_off_their_sites": 3, "over_the_lowest_form_eV": {"r²SCAN": 0.38}}], "lowest_form_over_the_lowest_state_of_Ag_here_eV": {"r²SCAN": 0.88, "PBEsol": 0.88, "RPBE": 0.77}, "main_hops": [{"hop": 1, "between_forms": ["one that isn't listed", "D"], "atoms_that_move_A": [["Cu", 1.69], ["Cu", 1.2], ["Ag", 0.88]], "Ag_at_the_top": {"height_A": 0.78, "neighbours_A": {"Cu": [2.48, 2.57, 2.58, 2.63, 2.69, 2.7, 2.71, 2.73, 2.76, 2.76, 2.83, 3.06, 3.16]}, "next_atom_beyond_those_A": 3.26, "Voronoi_volume_A3": 13.9, "Bader_charge_e": -0.09}, "top_over_the_lowest_form_eV": {"r²SCAN": 0.41}}, {"hop": 2, "between_forms": ["F", "D"], "atoms_that_move_A": [["Ag", 1.3], ["Cu", 1.26], ["Cu", 1.21], ["Cu", 0.92]], "Ag_at_the_top": {"height_A": 1.11, "neighbours_A": {"Cu": [2.47, 2.49, 2.51, 2.56, 2.58, 2.59, 2.6, 2.78, 2.83, 2.9, 3.03]}, "next_atom_beyond_those_A": 3.19, "Voronoi_volume_A3": 13.8, "Bader_charge_e": -0.1}, "top_over_its_two_ends_eV": {"r²SCAN": [0.14, 0.23]}, "top_over_the_lowest_form_eV": {"r²SCAN": 0.52}}, {"hop": 3, "between_forms": ["C", "E"], "atoms_that_move_A": [["Cu", 2.35], ["Cu", 1.82], ["Ag", 1.33]], "Ag_at_the_top": {"height_A": 0.32, "neighbours_A": {"Cu": [2.39, 2.44, 2.55, 2.57, 2.58, 2.62, 2.63, 2.67, 2.82, 2.85]}, "next_atom_beyond_those_A": 3.19, "Voronoi_volume_A3": 13.5, "Bader_charge_e": -0.13}, "top_over_its_two_ends_eV": {"r²SCAN": [0.6, 0.53]}, "top_over_the_lowest_form_eV": {"r²SCAN": 0.87}}], "lowest_route_along_[1-10]": {"hops_in_a_repeat": 6, "repeat_A": {"[1-10]": 2.53, "[11-4]": 0.0}, "highest_hop": 2, "migration_barrier_eV": {"r²SCAN": 0.52, "PBEsol": 0.54, "RPBE": 0.45}}, "lowest_route_along_[11-4]": {"highest_hop": 3, "migration_barrier_eV": {"r²SCAN": 0.87, "PBEsol": 0.9, "RPBE": 0.76}}}], "result": {"in the perfect crystal": {"carried_in_r²SCAN_by": "Ag in place of Cu, with one Cu vacancy", "activation_energy_eV": {"r²SCAN": 1.8, "PBEsol": 1.92, "RPBE": 1.56}}, "along [1-10]": {"carried_in_r²SCAN_by": "Ag in place of Cu, with one Cu vacancy", "activation_energy_eV": {"r²SCAN": 0.82, "PBEsol": 0.9, "RPBE": 0.69}}, "along [11-4]": {"carried_in_r²SCAN_by": "Ag in place of Cu, with one Cu vacancy", "activation_energy_eV": {"r²SCAN": 1.17, "PBEsol": 1.2, "RPBE": 0.98}}, "segregation_energy_eV_negative_if_bound": {"r²SCAN": -0.24, "PBEsol": -0.22, "RPBE": -0.19}, "easiest_top_over_the_lowest_state_in_the_perfect_crystal_eV": {"r²SCAN": 0.58, "PBEsol": 0.67, "RPBE": 0.5}, "easiest_direction_less_the_perfect_crystal_eV": {"r²SCAN": -0.98, "PBEsol": -1.02, "RPBE": -0.87}, "agreement": "The methods agree on the sign. In r²SCAN, PBEsol and RPBE the activation energy is lower along the boundary. They span 0.15 eV, or 15% of the largest.", "with_the_segregation_energy_counted": {"about": "That difference plus the segregation energy is the change in the activation energy of the flux of Ag, while it's dilute and in equilibrium with the perfect crystal. A strongly bound one soon fills its sites, and then gains less.", "easiest_direction_less_the_perfect_crystal_eV": {"r²SCAN": -1.22, "PBEsol": -1.25, "RPBE": -1.06}, "agreement": "The methods agree on the sign. In r²SCAN, PBEsol and RPBE that flux has a lower activation energy along the boundary. They span 0.19 eV, or 15% of the largest."}, "log10_rates": {"about": "The common logarithm of (kT/h) exp(−E/kT), per second, with that activation energy as E. The prefactor is assumed, and entropies and correlation are left out, so it may be off by a few powers of ten.", "at_100_C": {"easiest direction": {"r²SCAN": 1.8, "PBEsol": 0.7, "RPBE": 3.6, "spread": 2.9}, "perfect crystal": {"r²SCAN": -11.4, "PBEsol": -13.0, "RPBE": -8.2, "spread": 4.8}}, "at_400_C": {"easiest direction": {"r²SCAN": 7.0, "PBEsol": 6.4, "RPBE": 8.0, "spread": 1.6}, "perfect crystal": {"r²SCAN": -0.3, "PBEsol": -1.2, "RPBE": 1.5, "spread": 2.7}}}}, "structures": {"of": "Ag in place of Cu, with one Cu vacancy, at the boundary, relaxed in r²SCAN", "cell_A": [[5.0567, 7.5851, 0.0], [-5.0567, 7.5851, 0.0], [0.0, 0.0, 24.3459]], "boundary_at_z_A": 12.17, "symbols": "Cu Cu Cu Cu Cu Cu Cu Cu Cu Cu Cu Cu Cu Cu Cu Cu Cu Cu Cu Cu Cu Cu Cu Cu Cu Cu Cu Cu Cu Cu Cu Cu Cu Cu Cu Cu Cu Cu Cu Cu Cu Cu Cu Cu Cu Cu Cu Cu Cu Cu Cu Cu Cu Cu Cu Cu Cu Cu Cu Cu Cu Cu Cu Cu Cu Cu Cu Cu Cu Cu Cu Cu Cu Cu Cu Cu Cu Cu Cu Cu Cu Cu Cu Cu Cu Cu Cu Cu Cu Cu Cu Cu Cu Cu Cu Cu Cu Cu Cu Cu Cu Cu Cu Cu Cu Cu Cu Cu Cu Cu Cu Cu Cu Cu Cu Cu Cu Cu Cu Cu Cu Cu Cu Cu Cu Cu Cu Cu Cu Cu Cu Cu Cu Cu Cu Cu Cu Cu Cu Cu Cu Cu Cu Cu Cu Cu Cu Cu Cu Cu Cu Cu Cu Cu Cu Cu Cu Cu Ag", "lowest_form_A": [[-2.53, 8.45, 0.55], [-1.26, 10.5, 1.05], [-2.53, 12.67, 1.56], [-1.26, 8.88, 22.79], [-2.53, 14.29, 23.3], [-1.26, 12.24, 23.8], [0.0, 0.87, 0.55], [1.26, 2.92, 1.05], [0.0, 5.09, 1.56], [1.26, 1.3, 22.79], [0.0, 6.71, 23.3], [1.26, 4.66, 23.8], [0.0, 8.45, 0.55], [1.26, 10.5, 1.05], [0.0, 12.67, 1.56], [1.26, 8.88, 22.79], [0.0, 14.29, 23.3], [1.26, 12.24, 23.8], [2.53, 8.45, 0.55], [3.79, 10.5, 1.05], [2.53, 12.67, 1.56], [3.79, 8.88, 22.79], [2.53, 14.29, 23.3], [3.79, 12.24, 23.8], [-1.26, 14.73, 2.22], [-2.52, 9.27, 2.87], [-1.26, 11.41, 3.39], [-2.53, 13.5, 4.0], [-1.26, 8.02, 4.64], [-2.52, 10.15, 5.21], [-1.26, 12.25, 5.79], [-2.52, 14.35, 6.4], [-1.26, 8.89, 7.02], [-2.52, 11.0, 7.58], [-1.26, 13.1, 8.18], [-2.52, 15.21, 8.79], [-1.26, 9.78, 9.43], [-2.52, 11.87, 9.96], [-1.25, 13.96, 10.56], [-2.48, 8.55, 11.23], [-2.5, 14.21, 12.7], [-1.26, 11.3, 15.44], [-2.54, 9.95, 13.68], [-1.25, 7.96, 14.39], [-2.5, 13.43, 15.01], [-2.52, 9.22, 16.14], [-1.26, 14.72, 16.78], [-2.52, 12.59, 17.34], [-1.26, 10.49, 17.91], [-2.53, 8.41, 18.56], [-1.26, 13.88, 19.14], [-2.52, 11.76, 19.71], [-1.26, 9.68, 20.34], [-2.53, 7.59, 20.96], [-1.26, 13.04, 21.48], [-2.53, 10.93, 22.12], [1.26, 7.15, 2.22], [0.0, 1.69, 2.86], [1.27, 3.82, 3.39], [0.0, 5.92, 4.0], [1.27, 0.43, 4.63], [0.0, 2.57, 5.2], [1.27, 4.67, 5.79], [0.0, 6.78, 6.42], [1.27, 1.3, 6.99], [0.0, 3.42, 7.57], [1.27, 5.53, 8.19], [0.0, 7.64, 8.83], [1.28, 2.15, 9.35], [0.01, 4.28, 9.96], [1.27, 6.35, 10.6], [0.03, 0.91, 11.2], [1.29, 2.98, 11.62], [0.02, 6.68, 12.7], [1.26, 4.63, 13.28], [0.01, 2.45, 13.71], [1.25, 0.37, 14.38], [0.01, 5.87, 15.04], [1.28, 3.72, 15.55], [0.0, 1.64, 16.15], [1.27, 7.14, 16.79], [0.01, 5.01, 17.36], [1.27, 2.9, 17.94], [0.0, 0.82, 18.57], [1.27, 6.3, 19.14], [0.0, 4.18, 19.72], [1.26, 2.09, 20.35], [0.0, 0.0, 20.96], [1.27, 5.46, 21.48], [0.0, 3.34, 22.13], [1.27, 14.73, 2.22], [0.0, 9.27, 2.87], [1.26, 11.41, 3.39], [0.0, 13.5, 4.0], [1.27, 8.02, 4.63], [0.0, 10.15, 5.21], [1.27, 12.26, 5.79], [0.01, 14.35, 6.4], [1.27, 8.88, 6.99], [0.0, 11.0, 7.58], [1.28, 13.11, 8.19], [0.01, 15.21, 8.79], [1.27, 9.74, 9.35], [0.01, 11.87, 9.96], [1.28, 13.94, 10.6], [-0.02, 8.56, 11.22], [1.27, 10.57, 11.62], [-0.01, 14.21, 12.7], [1.28, 12.22, 13.28], [0.03, 9.96, 13.68], [1.3, 7.96, 14.38], [-0.01, 13.43, 15.01], [1.26, 11.3, 15.56], [0.01, 9.22, 16.14], [1.26, 14.72, 16.79], [-0.0, 12.59, 17.34], [1.27, 10.49, 17.94], [0.0, 8.41, 18.56], [1.26, 13.88, 19.14], [0.0, 11.76, 19.71], [1.27, 9.68, 20.35], [0.0, 7.59, 20.96], [1.26, 13.04, 21.48], [0.0, 10.93, 22.12], [3.79, 14.74, 2.23], [2.53, 9.27, 2.86], [3.79, 11.41, 3.39], [2.53, 13.51, 4.0], [3.8, 8.02, 4.62], [2.53, 10.15, 5.2], [3.8, 12.26, 5.79], [2.54, 14.36, 6.42], [3.8, 8.88, 6.99], [2.54, 11.0, 7.57], [3.8, 13.12, 8.2], [2.54, 15.22, 8.83], [3.8, 9.72, 9.34], [2.54, 11.87, 9.96], [3.8, 13.94, 10.61], [2.53, 8.49, 11.2], [3.81, 10.54, 11.62], [2.53, 14.27, 12.71], [3.8, 12.24, 13.25], [2.54, 10.04, 13.71], [3.8, 7.98, 14.36], [2.53, 13.46, 15.05], [3.8, 11.31, 15.56], [2.54, 9.22, 16.15], [3.8, 14.72, 16.8], [2.53, 12.59, 17.36], [3.8, 10.49, 17.94], [2.53, 8.4, 18.57], [3.8, 13.89, 19.15], [2.53, 11.76, 19.72], [3.79, 9.68, 20.36], [2.53, 7.59, 20.96], [3.79, 13.04, 21.48], [2.53, 10.93, 22.13], [-1.26, 11.82, 12.35]], "top_of_the_easiest_route_A": [[-2.53, 8.45, 0.55], [-1.26, 10.5, 1.05], [-2.53, 12.67, 1.56], [-1.26, 8.88, 22.79], [-2.53, 14.29, 23.3], [-1.26, 12.24, 23.8], [0.0, 0.87, 0.55], [1.26, 2.92, 1.05], [0.0, 5.09, 1.56], [1.26, 1.3, 22.79], [0.0, 6.71, 23.3], [1.26, 4.66, 23.8], [0.0, 8.45, 0.55], [1.26, 10.5, 1.05], [0.0, 12.67, 1.56], [1.26, 8.88, 22.79], [0.0, 14.29, 23.3], [1.26, 12.24, 23.8], [2.53, 8.45, 0.55], [3.79, 10.5, 1.05], [2.53, 12.67, 1.56], [3.79, 8.88, 22.79], [2.53, 14.29, 23.3], [3.79, 12.24, 23.8], [-1.27, 14.72, 2.22], [-2.53, 9.24, 2.86], [-1.27, 11.37, 3.39], [-2.53, 13.46, 4.0], [-1.26, 7.96, 4.63], [-2.53, 10.08, 5.2], [-1.27, 12.18, 5.78], [-2.54, 14.26, 6.45], [-1.26, 8.77, 7.0], [-2.52, 10.88, 7.58], [-1.28, 12.98, 8.2], [-2.57, 15.1, 8.9], [-1.23, 9.52, 9.41], [-2.46, 11.6, 9.99], [-1.25, 13.8, 10.55], [-2.8, 8.29, 10.97], [-2.47, 14.7, 12.49], [-1.24, 11.45, 15.53], [-2.53, 10.16, 13.78], [-1.22, 8.14, 14.38], [-2.47, 13.56, 14.86], [-2.5, 9.34, 16.17], [-1.24, 14.8, 16.74], [-2.5, 12.7, 17.31], [-1.24, 10.58, 17.94], [-2.51, 8.48, 18.56], [-1.25, 13.95, 19.13], [-2.51, 11.83, 19.71], [-1.25, 9.72, 20.35], [-2.52, 7.63, 20.96], [-1.26, 13.07, 21.48], [-2.52, 10.95, 22.12], [1.26, 7.13, 2.22], [0.0, 1.66, 2.86], [1.26, 3.79, 3.39], [0.0, 5.87, 3.99], [1.26, 0.37, 4.61], [-0.0, 2.49, 5.19], [1.27, 4.6, 5.79], [0.0, 6.67, 6.41], [1.26, 1.19, 6.96], [-0.01, 3.32, 7.54], [1.28, 5.37, 8.24], [0.02, 7.47, 8.78], [1.22, 2.04, 9.28], [-0.03, 4.09, 9.97], [1.33, 5.92, 10.73], [-0.2, 0.82, 11.07], [1.29, 2.81, 11.66], [0.01, 6.87, 12.69], [1.26, 4.79, 13.1], [0.03, 2.59, 13.75], [1.3, 0.5, 14.4], [0.03, 5.98, 14.98], [1.3, 3.88, 15.52], [0.04, 1.76, 16.16], [1.3, 7.21, 16.75], [0.03, 5.11, 17.35], [1.29, 3.0, 17.93], [0.02, 0.89, 18.55], [1.29, 6.36, 19.13], [0.02, 4.24, 19.72], [1.27, 2.14, 20.34], [0.01, 0.04, 20.95], [1.27, 5.48, 21.48], [0.0, 3.36, 22.12], [1.26, 14.72, 2.22], [0.0, 9.24, 2.87], [1.26, 11.37, 3.39], [-0.0, 13.46, 3.99], [1.26, 7.95, 4.63], [-0.01, 10.08, 5.2], [1.25, 12.18, 5.77], [-0.0, 14.26, 6.4], [1.26, 8.78, 6.99], [-0.03, 10.9, 7.56], [1.24, 12.97, 8.2], [-0.01, 15.08, 8.78], [1.29, 9.72, 9.25], [-0.02, 11.67, 10.01], [1.24, 13.72, 10.65], [-1.03, 9.49, 11.9], [1.28, 10.44, 11.68], [0.05, 14.37, 12.72], [1.36, 12.31, 13.18], [0.1, 10.2, 13.87], [1.31, 8.1, 14.38], [0.04, 13.52, 14.99], [1.32, 11.45, 15.6], [0.04, 9.33, 16.19], [1.29, 14.81, 16.77], [0.03, 12.69, 17.36], [1.3, 10.58, 17.96], [0.03, 8.47, 18.57], [1.28, 13.96, 19.15], [0.02, 11.82, 19.72], [1.28, 9.72, 20.35], [0.01, 7.62, 20.96], [1.27, 13.07, 21.48], [0.0, 10.94, 22.12], [3.79, 14.72, 2.22], [2.53, 9.24, 2.86], [3.79, 11.37, 3.38], [2.52, 13.45, 3.98], [3.79, 7.95, 4.63], [2.52, 10.08, 5.19], [3.79, 12.18, 5.76], [2.52, 14.25, 6.39], [3.78, 8.78, 6.99], [2.53, 10.93, 7.53], [3.8, 12.99, 8.19], [2.52, 15.04, 8.74], [3.74, 9.64, 9.3], [2.54, 11.76, 9.98], [3.84, 13.85, 10.62], [0.83, 8.22, 10.96], [3.75, 10.41, 11.66], [2.58, 14.39, 12.72], [3.84, 12.32, 13.13], [2.58, 10.17, 13.79], [3.84, 8.1, 14.38], [2.58, 13.56, 15.01], [3.84, 11.45, 15.56], [2.57, 9.33, 16.17], [3.83, 14.82, 16.77], [2.56, 12.7, 17.37], [3.82, 10.58, 17.94], [2.55, 8.47, 18.55], [3.82, 13.96, 19.15], [2.55, 11.82, 19.73], [3.8, 9.72, 20.35], [2.54, 7.62, 20.95], [3.8, 13.07, 21.48], [2.53, 10.94, 22.13], [-1.26, 12.1, 12.55]]}, "notes_on_the_results": {"doubts": ["For Ag in place of Cu, with one Cu vacancy, at the boundary: its highest hop along [1-10] moves 4 atoms at once, by 7.0 Å in all, in a cell only 9.1 Å wide, so its barrier may depend on that width."]}, "run_times": ["search for forms and paths on the learned potential PET-MAD, 19 runs (107 to 161 atoms): 2 to 5,897 s each on 8 vCPUs (AMD EPYC, Intel Xeon).", "search for forms and paths on the learned potential PET-MAD, 2 runs (159 to 161 atoms): 1,169 to 3,051 s each on 16 vCPUs (AMD EPYC).", "r²SCAN relaxations of forms, paths and saddles in the DFT code, 34 runs (159 to 161 atoms): 117 to 1,264 s each on 16 vCPUs (AMD EPYC).", "r²SCAN single point, with a search for lower electronic states, in the DFT code, 4 runs (108 to 160 atoms): 371 to 969 s each on 16 vCPUs (AMD EPYC).", "PBEsol stresses of the perfect crystal, for its lattice, in the DFT code (1 atoms): 4 s on 16 vCPUs (AMD EPYC).", "PBEsol single point, with a search for lower electronic states, in the DFT code, 3 runs (160 atoms): 425 to 464 s each on 16 vCPUs (AMD EPYC).", "RPBE stresses of the perfect crystal, for its lattice, in the DFT code (1 atoms): 5 s on 16 vCPUs (AMD EPYC).", "RPBE single point, with a search for lower electronic states, in the DFT code, 3 runs (160 atoms): 429 to 468 s each on 16 vCPUs (AMD EPYC).", "r²SCAN single point, with a search for lower electronic states, in the DFT code, 3 runs (159 atoms): 52 to 57 s each on one H100.", "r²SCAN single point, with a search for lower electronic states, in the DFT code, 23 runs (107 to 161 atoms): 30 to 57 s each on one H200.", "PBEsol single point, with a search for lower electronic states, in the DFT code, 7 runs (159 to 161 atoms): 22 to 28 s each on one H200.", "RPBE single point, with a search for lower electronic states, in the DFT code, 8 runs (159 to 161 atoms): 24 to 28 s each on one H200.", "PBEsol single point, with a search for lower electronic states, in the DFT code (161 atoms): 25 s on one H100.", "r²SCAN relaxations of forms, paths and saddles in the DFT code, 5 runs (107 to 108 atoms): 112 to 217 s each on 8 vCPUs (AMD EPYC).", "PBEsol single point, with a search for lower electronic states, in the DFT code, 4 runs (107 to 108 atoms): 311 to 349 s each on 8 vCPUs (AMD EPYC).", "RPBE single point, with a search for lower electronic states, in the DFT code, 4 runs (107 to 108 atoms): 305 to 349 s each on 8 vCPUs (AMD EPYC)."]}